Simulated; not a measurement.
{"formula": "Y6NiSi2S14", "space_group": "P3", "property": "magnetic ground state among collinear orders", "method": {"name": "r²SCAN", "program": "dft", "known_error": "On insulators without a U in our tests, it told rightly whether a magnet has a net moment or is an antiferromagnet in 124 of 135, missed measured ordered moments by 0.4 μB on average, and gave an order to 9 of 22 that really have none. Its competing phases and elements may have used one too. Put on one zero, their energies agreed within 0.13 meV per atom in nine of ten, but about one magnetic run in fifty ended in another state."}, "notes": ["The moments are spins alone, and a site's is that within a sphere whose radius is about 0.4 of its atom's shortest bond.", "A label such as S3 counts that element's sites, in the structure's order."], "caution": "Some of these results are doubtful; see the notes after them.", "values": {"magnetic_order": "ferromagnetic", "kind_of_order_is_decided_in_this_method": false, "net_moment_μB_per_formula_unit": 2.0, "magnetisation_T": 0.049, "site_moments_μB": {"Ni": 1.41, "S3": 0.06, "S5": 0.06}, "list_of_orders": [{"order": "spins opposed in none of the Ni–Ni pairs at 5.69 Å and 2/3 at 9.80 Å", "energy_meV_per_magnetic_atom": -1.1}, {"order": "spins opposed in all of the Ni–Ni pairs at 5.69 Å and 2/3 at 9.80 Å", "energy_meV_per_magnetic_atom": -0.9}, {"order": "spins opposed in all of the Ni–Ni pairs at 5.69 Å and none at 9.80 Å", "energy_meV_per_magnetic_atom": -0.2}, {"order": "parallel spins", "energy_meV_per_magnetic_atom": 0}]}, "structure": {"cell": {"a": 9.803, "c": 5.69}, "sites": [["Y", "3d", 0.1309, 0.3555, 0], ["Y", "3d", 0.3572, 0.2266, 0.4992], ["Ni", "1a", 0, 0, 0.2883], ["Si", "1b", "1/3", "2/3", 0.41], ["Si", "1c", "2/3", "1/3", 0.9167], ["S", "1b", "1/3", "2/3", 0.7787], ["S", "1c", "2/3", "1/3", 0.285], ["S", "3d", 0.0898, 0.2456, 0.5212], ["S", "3d", 0.1052, 0.5818, 0.2625], ["S", "3d", 0.2426, 0.1508, 0.0491], ["S", "3d", 0.5222, 0.1053, 0.769]], "relaxed_in": "r²SCAN", "starting_structure": "a guess, made by putting other elements into another crystal's structure, and relaxing or resizing it with learned potentials"}, "ground_state": {"method": "r²SCAN", "program": "dft", "energy_above_hull_meV_per_atom": 0}, "notes_on_the_results": {"notes": ["By their coarse meshes of k-points, the list's energies can be several meV off.", "The magnetic order is undecided, since the lowest states are too close to rank with confidence. One of them has opposed spins and no net moment, and the values are for another.", "No state is clearly lower than this one, of those found from five collinear starts. The list's distances and energies, per Ni, are from rougher runs with fewer k-points, on the structure relaxed from parallel spins. With the full k-points, and relaxed only where that promised a gain, the best other state lies 0.7 meV per Ni lower. That is so slight that parallel spins are shown by convention. The gap depends on the order: in r²SCAN and on the same k-points, another state, with opposed spins and no net moment, has a gap that is 0.06 eV wider. The list leaves out the state without moments, which lies at +1078.", "Without a U, the gap in r²SCAN of a compound with moments on an open d shell can be several times too narrow."]}}